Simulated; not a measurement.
{"formula": "MgMn4P2", "space_group": "Cmmm", "property": "plasma frequency and Fermi velocity", "method": {"name": "r²SCAN", "program": "The DFT code and BoltzTraP2 26.3.1", "known_error": "In our tests on 28 metals, its plasma frequencies missed the measured ones by 13% in the median and were mostly too high, most of all in the magnets Fe and FeSn, at 1.7 and 2.6 times the measured."}, "notes": ["BoltzTraP2 interpolated the bands from 2244 irreducible k-points. The sums over the Fermi surface are at 300 K, without spin–orbit coupling. The plasma frequency is Drude's, unscreened. All electrons are taken to have one mean free path λ, which isn't calculated. Correlations that make electrons heavier are left out.", "These are the figures of the magnetic order that is given, and can change much with that order.", "The remaining notes are on the crystal's structure and ground state.", "r²SCAN can give a metal moments that are too large, or that the real one lacks, and can choose the wrong order.", "r²SCAN's large moments on Mn made several metals' volumes over 5% too large in our tests."], "values": {"plasma_frequency_eV": 2.12, "rms_fermi_velocity_1e5_m_per_s": 3.05, "resistivity_times_mean_free_path_1e-16_ohm_m2": 35.3, "lowest_plasma_frequency_eV": 0.68, "highest_plasma_frequency_eV": 2.78, "resistivity_times_mean_free_path_along_best_axis_1e-16_ohm_m2": 22.0, "resistivity_times_mean_free_path_along_worst_axis_1e-16_ohm_m2": 290}, "structure": {"cell": {"a": 4.024, "b": 12.859, "c": 4.029}, "sites": [["Mg", "2a", 0, 0, 0], ["Mn", "4i", 0, 0.3162, 0], ["Mn", "4j", 0, 0.1829, 0.5], ["P", "4j", 0, 0.4128, 0.5]], "relaxed_in": "r²SCAN", "starting_structure": "a guess, made by putting other elements into a known structure and scaling its cell"}, "ground_state": {"method": "r²SCAN", "program": "dft", "energy_above_hull_meV_per_atom": 175, "magnetic_order": "antiferromagnetic"}, "notes_on_the_results": {"notes": ["The plasma frequency is 2.78 eV along a, 2.31 along c and 0.68 along b, with a root mean square of 2.12. On their own k-mesh, these sums have 0.28 states per eV and atom at the Fermi level.", "The resistivity times λ is 22.0 × 10⁻¹⁶ Ω m² along a, 27.8 along c and 290 along b, with a harmonic mean of 35.3."]}, "run_times": {"this_property": ["r²SCAN single point with band energies, 9 runs (7 atoms, 864 k-points, spin-polarised): from 16 s (bands at 132 k-points) to 31 s (bands at 848 k-points) on 16 vCPUs (AMD EPYC), summing to 3.8 min.", "BoltzTraP2, band interpolation and Boltzmann transport, 4 runs (7 atoms, 12 bands): from 5 s (132 irreducible k-points) to 26 s (2,244 irreducible k-points) on 4 vCPUs (Intel Xeon), summing to 47 s.", "Together these used 63 vCPU-minutes."]}}